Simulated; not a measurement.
{"formula": "EuB12H12", "space_group": "P31c", "property": "orbital make-up of the electronic states", "method": {"name": "r²SCAN, with Löwdin's projections of the states", "program": "our DFT code", "known_error": "In our tests on 61 crystals, our DFT code and VASP agreed within 0.05 eV on a centre and 1 point on a share nine times in ten, but another choice of orbitals often changes a share by 10 to 60% of itself, and typically moves a centre by 0.1 eV, or by 0.3 for an early metal's d and 0.7 for a metal's p."}, "notes": ["Our DFT code projects the states on free atoms' orbitals, made orthogonal by Löwdin's method, and our own script averages over energy, so counts and shares are approximate.", "A shell's centre is the mean energy of the middle 80% of its filled states, over all its element's atoms, and its marks are the means around their 10% and 90% points. Its count includes its share of the bonds, so a formally empty shell has one too.", "Energies are from the valence-band top, and states are counted down to −12 eV, or −17 for Eu 5d and B 2p. A shell may have gaps between its marks, so its centre is a mean and needn't be a level. Weight in a distant band can pull a mark far out, and the centre too.", "The shares of the highest filled and the lowest empty state are means over any states that are degenerate with them. Those within 0.3 eV can differ, since a flatter band nearby can outweigh that state.", "The rest of the states lies in shells that aren't named, such as most elements' outer s, or in no orbital, as between the atoms. Most metals' empty p shells aren't projected on, so their neighbours' counts and shares take in part of that weight.", "The d shell of Eu is wide enough to take in part of the neighbours' states, so its weight in the filled states can be too high.", "These states are calculated without spin–orbit coupling, which would split Eu 4f.", "The remaining notes are on the crystal's structure and ground state.", "r²SCAN can make the volume of a compound of divalent Eu 5% too small.", "r²SCAN puts europium's filled 4f states too high, so the real gap may be much wider than r²SCAN's.", "r²SCAN can choose the wrong magnetic order, or give one to a crystal that really has none."], "caution": "The crystal's structure or ground state is in some doubt; see the notes after the results.", "values": {"filled_shells": {"Eu 5d": {"electrons_per_atom": 0.9, "centre_eV": -6.32, "lower_mark_eV": -10.6, "upper_mark_eV": -4.1}, "Eu 4f": {"electrons_per_atom": 7.0, "centre_eV": -0.04, "lower_mark_eV": -0.1, "upper_mark_eV": 0.0}, "B 2p": {"electrons_per_atom": 2.4, "centre_eV": -5.97, "lower_mark_eV": -11.5, "upper_mark_eV": -3.8}, "H 1s": {"electrons_per_atom": 0.9, "centre_eV": -6.0, "lower_mark_eV": -8.8, "upper_mark_eV": -3.9}}, "shares_within_0.3_eV_of_the_valence_band_top_percent": {"Eu 4f": 99, "B 2p": 1}, "shares_within_0.3_eV_of_the_conduction_band_bottom_percent": {"Eu 5d": 52, "B 2p": 37, "H 1s": 4, "the rest": 8}, "shares_of_the_highest_filled_state_percent": {"Eu 4f": 98, "B 2p": 1, "H 1s": 1}, "shares_of_the_lowest_empty_state_percent": {"Eu 5d": 46, "B 2p": 43, "H 1s": 3, "the rest": 8}, "other_spins_edge_below_the_valence_band_top_eV": 3.62, "other_spins_edge_above_the_conduction_band_bottom_eV": 0.26, "top_and_bottom_have_opposite_spins": false}, "structure": {"cell": {"a": 6.984, "c": 11.364}, "sites": [["Eu", "2b", "1/3", "2/3", -0.0022], ["B", "6c", 0.07, 0.4718, 0.3413], ["B", "6c", 0.1364, 0.7345, 0.3978], ["B", "6c", 0.1706, 0.5447, 0.4868], ["B", "6c", 0.2126, 0.7097, 0.2519], ["H", "6c", -0.0016, 0.7826, 0.4196], ["H", "6c", 0.0585, 0.4575, 0.5715], ["H", "6c", 0.1163, 0.4503, 0.8177], ["H", "6c", 0.1265, 0.7415, 0.1686]], "relaxed_in": "r²SCAN", "starting_structure": "a guess, made by putting other elements into another crystal's structure, and relaxing or resizing it with learned potentials"}, "ground_state": {"method": "r²SCAN", "program": "our DFT code", "energy_above_hull_meV_per_atom": 0, "magnetic_order": "ferromagnetic", "kind_of_order_is_decided_in_this_method": false}, "notes_on_the_results": {"notes": ["The remaining notes are on the crystal's structure and ground state.", "The magnetic order is undecided, since the lowest states are too close to rank with confidence.", "The gap depends on the order: in r²SCAN and on the same k-points, another state, with opposed spins and no net moment, has a gap that is 0.07 eV wider."]}, "run_times": {"this_property": ["Our DFT code, r²SCAN single point with density of states (50 atoms, 48 k-points, 405-point k-mesh for the density of states, spin-polarised): 3.5 min on 16 vCPUs (Intel Xeon)."]}}